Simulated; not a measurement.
{"series": "Clusters of 4 atoms on bare monoclinic HfO₂(-111)", "what_changes": "the metal", "about": "These values are gathered from the members' own records, and the series may have further members that aren't given here. A pair of members is compared in the methods that have both. The methods disagree on it if two put it in opposite orders, each by more than any stated margin, and it's otherwise too close to tell if one is within that margin. Signs are counted likewise. A percentage is null where the mean size is within the margin. Agreement between methods doesn't show that they're right.", "quantities": [{"quantity": "heaped less flat, for the whole cluster (positive if flat is lower), in eV", "methods_and_checks": ["Slab DFT in our DFT code, on the lowest flat and heaped clusters that a search with learned potentials and DFT found. Each semilocal method relaxed those, and any hybrid's or VASP's values are single points. A positive binding is a gain. One that breaks or much stretches a bond of the slab counts as reacted, and is used only where no other was found, or where most clusters react. A cluster is heaped if an atom sits on top of others, or stands over 1.2 Å above one and clearly further from the slab, so an upright one counts. Any other is called flat, and can be tilted, puckered or even three-dimensional. Either may be a saddle. This method missed our own marks against measurements. In r²SCAN+rVV10, dimers' binding on metals had a median error of 47% (0.09 eV; always guessing the measured median gives 34%), too strong in 6 of 14, with the right sign in 10 of 11 changes over 0.1 eV. Lone atoms' binding, nearly all on metals, had a median error of 26% (0.53 eV; always guessing the measured median gives 15%), too strong in 21 of 26, with the right sign in 48 of 62 changes over 0.1 eV. Whether the flat cluster of six is the lower gave the observed wetting in 50 of 59 pairs, and wrongly said 'wets' in 9 and 'does not wet' in 0, while guessing that metals alone are wetted gets 50. No nitride, silica or passivated face was among these. The search can miss a form's lowest cluster, and the slab, its mesh or a sheet's cell can be too small. A search of twice the effort from another seed, on 25 random pairs whose surface mostly stays intact, ended over 0.1 eV lower for 8 of 129 structures and as much higher for 1 (by at most 1.2 eV, or 11% of that one's binding against free atoms). It found 6 forms that the first hadn't, and missed 3. With a denser mesh (and a metal one layer thicker) or a wider sheet, the binding per atom of 12 clusters of four against free atoms moved by at most 0.09 eV (2%). Heaped less flat moved by at most 0.11 eV (10% of its mean size), but for one case whose new search missed the lowest heap, by 2.0 eV."], "members": [{"member": "Ag", "r²SCAN+rVV10": 0.25, "PBEsol": 0.14, "rev-vdW-DF2": 0.12, "HSE06+D3(BJ)": 0.18}, {"member": "Al", "note": "Its own record lists doubts.", "r²SCAN+rVV10": 0.22, "PBEsol": 0.29, "rev-vdW-DF2": 0.45, "HSE06+D3(BJ)": 0.26}, {"member": "Au", "note": "Its flat form's atoms differ in height by 0.9 Å, so that form isn't a level layer.", "r²SCAN+rVV10": 0.11, "PBEsol": 0.02, "rev-vdW-DF2": 0.0, "HSE06+D3(BJ)": 0.02}, {"member": "Bi", "note": "In PBEsol its lone adatom is another, from a wider search.", "r²SCAN+rVV10": -0.78, "PBEsol": -0.92, "rev-vdW-DF2": -0.81, "HSE06+D3(BJ)": -0.68}, {"member": "Co", "note": "Its own record lists doubts.", "r²SCAN+rVV10": 0.19, "PBEsol": -0.12, "rev-vdW-DF2": -0.15, "HSE06+D3(BJ)": 0.5}, {"member": "Cu", "r²SCAN+rVV10": 0.3, "PBEsol": 0.29, "rev-vdW-DF2": 0.11, "HSE06+D3(BJ)": 0.2}, {"member": "Fe", "note": "Its own record lists doubts.", "r²SCAN+rVV10": 0.01, "PBEsol": 0.07, "rev-vdW-DF2": -0.05, "HSE06+D3(BJ)": 0.23}, {"member": "In", "r²SCAN+rVV10": 0.31, "PBEsol": 0.2, "rev-vdW-DF2": 0.36, "HSE06+D3(BJ)": 0.37}, {"member": "Ir", "note": "In rev-vdW-DF2 its lone adatom is another, from a wider search. Its own record lists doubts.", "r²SCAN+rVV10": -0.16, "PBEsol": -0.5, "rev-vdW-DF2": -0.15, "HSE06+D3(BJ)": -0.48}, {"member": "Mg", "note": "Its flat form's atoms differ in height by 0.9 Å, so that form isn't a level layer. Its own record lists doubts.", "r²SCAN+rVV10": 0.28, "PBEsol": 0.21, "rev-vdW-DF2": 0.33, "HSE06+D3(BJ)": 0.21}, {"member": "Mn", "note": "Its own record lists doubts.", "r²SCAN+rVV10": 0.28, "PBEsol": -0.06, "rev-vdW-DF2": -0.12, "HSE06+D3(BJ)": 0.24}, {"member": "Mo", "note": "Its own record lists doubts.", "r²SCAN+rVV10": -0.03, "PBEsol": 0.09, "rev-vdW-DF2": -0.01, "HSE06+D3(BJ)": 0.11}, {"member": "Nb", "note": "Its own record lists doubts.", "r²SCAN+rVV10": 0.41, "PBEsol": 0.42, "rev-vdW-DF2": 0.34, "HSE06+D3(BJ)": 0.38}, {"member": "Ni", "note": "Its own record lists doubts.", "r²SCAN+rVV10": -0.06, "PBEsol": -0.28, "rev-vdW-DF2": -0.38, "HSE06+D3(BJ)": 0.41}, {"member": "Pd", "note": "Its own record lists doubts.", "r²SCAN+rVV10": -0.48, "PBEsol": -0.44, "rev-vdW-DF2": -0.45, "HSE06+D3(BJ)": -0.37}, {"member": "Pt", "note": "Its own record lists doubts.", "r²SCAN+rVV10": -0.63, "rev-vdW-DF2": -0.7, "HSE06+D3(BJ)": -0.71}, {"member": "Re", "note": "A reacted structure lies 0.4 eV lower in r²SCAN+rVV10. Its own record lists doubts.", "r²SCAN+rVV10": 0.63, "PBEsol": 0.41, "rev-vdW-DF2": 0.37, "HSE06+D3(BJ)": 0.82}, {"member": "Rh", "note": "Its own record lists doubts.", "r²SCAN+rVV10": -0.42, "PBEsol": -0.82, "rev-vdW-DF2": -0.63, "HSE06+D3(BJ)": -0.54}, {"member": "Ru", "note": "Its own record lists doubts.", "r²SCAN+rVV10": 0.17, "PBEsol": -0.03, "rev-vdW-DF2": 0.38, "HSE06+D3(BJ)": 0.39}, {"member": "Sb", "note": "Its flat form's atoms differ in height by 0.8 Å, so that form isn't a level layer. In PBEsol its lone adatom is another, from a wider search.", "r²SCAN+rVV10": -0.39, "PBEsol": -0.54, "rev-vdW-DF2": -0.47, "HSE06+D3(BJ)": -0.25}, {"member": "Ta", "note": "Its own record lists doubts.", "r²SCAN+rVV10": 0.38, "PBEsol": 0.32, "rev-vdW-DF2": 0.14, "HSE06+D3(BJ)": 0.37}, {"member": "Ti", "note": "In PBEsol its lone adatom is another, from a wider search. Its own record lists doubts.", "r²SCAN+rVV10": 0.51, "PBEsol": 0.44, "rev-vdW-DF2": 0.42}, {"member": "W", "note": "Its own record lists doubts.", "r²SCAN+rVV10": 0.57, "PBEsol": 0.26, "rev-vdW-DF2": 0.32, "HSE06+D3(BJ)": 0.6}, {"member": "Zn", "r²SCAN+rVV10": 0.01, "PBEsol": -0.07, "rev-vdW-DF2": 0.0, "HSE06+D3(BJ)": 0.0}], "agreement": {"margin": 0.05, "all methods": {"on_each_member's_sign": {"agree": 16, "disagree": 3, "too_close_to_tell": 5}, "on_each_pair's_order": {"agree": 173, "disagree": 58, "too_close_to_tell": 45}}, "rev-vdW-DF2 against r²SCAN+rVV10": {"on_each_member's_sign": {"agree": 18, "disagree": 2, "too_close_to_tell": 4}, "on_each_pair's_order": {"agree": 206, "disagree": 26, "too_close_to_tell": 44}, "mean_difference": -0.0942, "mean_absolute_difference_as_percent_of_the_mean_size": 45.6, "mean_absolute_difference_in_changes_between_members_as_percent_of_their_mean_size": 43.1}, "PBEsol against r²SCAN+rVV10": {"on_each_member's_sign": {"agree": 16, "disagree": 2, "too_close_to_tell": 5}, "on_each_pair's_order": {"agree": 199, "disagree": 18, "too_close_to_tell": 36}, "mean_difference": -0.127, "mean_absolute_difference_as_percent_of_the_mean_size": 50.8, "mean_absolute_difference_in_changes_between_members_as_percent_of_their_mean_size": 42.3}, "HSE06+D3(BJ) against r²SCAN+rVV10": {"on_each_member's_sign": {"agree": 18, "disagree": 1, "too_close_to_tell": 4}, "on_each_pair's_order": {"agree": 191, "disagree": 25, "too_close_to_tell": 37}, "mean_difference": 0.0474, "mean_absolute_difference_as_percent_of_the_mean_size": 42.0, "mean_absolute_difference_in_changes_between_members_as_percent_of_their_mean_size": 44.2}}}, {"quantity": "binding per atom, against lone adatoms, in eV", "methods_and_checks": ["Slab DFT in our DFT code, on the lowest flat and heaped clusters that a search with learned potentials and DFT found. Each semilocal method relaxed those, and any hybrid's or VASP's values are single points. A positive binding is a gain. One that breaks or much stretches a bond of the slab counts as reacted, and is used only where no other was found, or where most clusters react. A cluster is heaped if an atom sits on top of others, or stands over 1.2 Å above one and clearly further from the slab, so an upright one counts. Any other is called flat, and can be tilted, puckered or even three-dimensional. Either may be a saddle. This method missed our own marks against measurements. In r²SCAN+rVV10, dimers' binding on metals had a median error of 47% (0.09 eV; always guessing the measured median gives 34%), too strong in 6 of 14, with the right sign in 10 of 11 changes over 0.1 eV. Lone atoms' binding, nearly all on metals, had a median error of 26% (0.53 eV; always guessing the measured median gives 15%), too strong in 21 of 26, with the right sign in 48 of 62 changes over 0.1 eV. Whether the flat cluster of six is the lower gave the observed wetting in 50 of 59 pairs, and wrongly said 'wets' in 9 and 'does not wet' in 0, while guessing that metals alone are wetted gets 50. No nitride, silica or passivated face was among these. The search can miss a form's lowest cluster, and the slab, its mesh or a sheet's cell can be too small. A search of twice the effort from another seed, on 25 random pairs whose surface mostly stays intact, ended over 0.1 eV lower for 8 of 129 structures and as much higher for 1 (by at most 1.2 eV, or 11% of that one's binding against free atoms). It found 6 forms that the first hadn't, and missed 3. With a denser mesh (and a metal one layer thicker) or a wider sheet, the binding per atom of 12 clusters of four against free atoms moved by at most 0.09 eV (2%). Heaped less flat moved by at most 0.11 eV (10% of its mean size), but for one case whose new search missed the lowest heap, by 2.0 eV."], "members": [{"member": "Ag", "r²SCAN+rVV10": 1.0, "PBEsol": 1.11, "rev-vdW-DF2": 1.01, "HSE06+D3(BJ)": 1.0}, {"member": "Al", "note": "Its own record lists doubts.", "r²SCAN+rVV10": 0.45, "PBEsol": 0.5, "rev-vdW-DF2": 0.44, "HSE06+D3(BJ)": 0.49}, {"member": "Au", "note": "Its flat form's atoms differ in height by 0.9 Å, so that form isn't a level layer.", "r²SCAN+rVV10": 1.18, "PBEsol": 1.32, "rev-vdW-DF2": 1.2, "HSE06+D3(BJ)": 1.22}, {"member": "Bi", "note": "In PBEsol its lone adatom is another, from a wider search.", "r²SCAN+rVV10": 1.32, "PBEsol": 1.49, "rev-vdW-DF2": 1.43, "HSE06+D3(BJ)": 1.33}, {"member": "Co", "note": "Its own record lists doubts.", "r²SCAN+rVV10": 0.99, "PBEsol": 1.65, "rev-vdW-DF2": 1.48, "HSE06+D3(BJ)": 0.79}, {"member": "Cu", "r²SCAN+rVV10": 1.05, "PBEsol": 1.18, "rev-vdW-DF2": 1.07, "HSE06+D3(BJ)": 0.99}, {"member": "Fe", "note": "Its own record lists doubts.", "r²SCAN+rVV10": 0.96, "PBEsol": 1.53, "rev-vdW-DF2": 1.39, "HSE06+D3(BJ)": 0.53}, {"member": "In", "r²SCAN+rVV10": 0.46, "PBEsol": 0.53, "rev-vdW-DF2": 0.5, "HSE06+D3(BJ)": 0.56}, {"member": "Ir", "note": "In rev-vdW-DF2 its lone adatom is another, from a wider search. Its own record lists doubts.", "r²SCAN+rVV10": 1.92, "PBEsol": 2.15, "rev-vdW-DF2": 1.99, "HSE06+D3(BJ)": 1.81}, {"member": "Mg", "note": "Its flat form's atoms differ in height by 0.9 Å, so that form isn't a level layer. Its own record lists doubts.", "r²SCAN+rVV10": 0.27, "PBEsol": 0.27, "rev-vdW-DF2": 0.17, "HSE06+D3(BJ)": 0.23}, {"member": "Mn", "note": "Its own record lists doubts.", "r²SCAN+rVV10": 0.57, "PBEsol": 0.88, "rev-vdW-DF2": 0.74, "HSE06+D3(BJ)": 0.45}, {"member": "Mo", "note": "Its own record lists doubts.", "r²SCAN+rVV10": 2.22, "PBEsol": 3.09, "rev-vdW-DF2": 2.82, "HSE06+D3(BJ)": 2.0}, {"member": "Nb", "note": "Its own record lists doubts.", "r²SCAN+rVV10": 1.97, "PBEsol": 2.45, "rev-vdW-DF2": 2.33, "HSE06+D3(BJ)": 2.0}, {"member": "Ni", "note": "Its own record lists doubts.", "r²SCAN+rVV10": 1.01, "PBEsol": 1.34, "rev-vdW-DF2": 1.31, "HSE06+D3(BJ)": 0.79}, {"member": "Pd", "note": "Its own record lists doubts.", "r²SCAN+rVV10": 0.63, "PBEsol": 0.65, "rev-vdW-DF2": 0.6, "HSE06+D3(BJ)": 0.49}, {"member": "Pt", "note": "Its own record lists doubts.", "r²SCAN+rVV10": 1.32, "PBEsol": 1.31, "rev-vdW-DF2": 1.24, "HSE06+D3(BJ)": 1.23}, {"member": "Re", "note": "A reacted structure lies 0.4 eV lower in r²SCAN+rVV10. Its own record lists doubts.", "r²SCAN+rVV10": 2.73, "PBEsol": 2.84, "rev-vdW-DF2": 2.83, "HSE06+D3(BJ)": 2.61}, {"member": "Rh", "note": "Its own record lists doubts.", "r²SCAN+rVV10": 1.04, "PBEsol": 1.24, "rev-vdW-DF2": 1.16, "HSE06+D3(BJ)": 0.83}, {"member": "Ru", "note": "Its own record lists doubts.", "r²SCAN+rVV10": 1.51, "PBEsol": 1.47, "rev-vdW-DF2": 1.47, "HSE06+D3(BJ)": 1.29}, {"member": "Sb", "note": "Its flat form's atoms differ in height by 0.8 Å, so that form isn't a level layer. In PBEsol its lone adatom is another, from a wider search.", "r²SCAN+rVV10": 1.29, "PBEsol": 1.42, "rev-vdW-DF2": 1.38, "HSE06+D3(BJ)": 1.27}, {"member": "Ta", "note": "Its own record lists doubts.", "r²SCAN+rVV10": 2.2, "PBEsol": 2.41, "rev-vdW-DF2": 2.27, "HSE06+D3(BJ)": 2.24}, {"member": "Ti", "note": "In PBEsol its lone adatom is another, from a wider search. Its own record lists doubts.", "r²SCAN+rVV10": 0.83, "PBEsol": 1.27, "rev-vdW-DF2": 1.2}, {"member": "W", "note": "Its own record lists doubts.", "r²SCAN+rVV10": 2.84, "PBEsol": 3.1, "rev-vdW-DF2": 3.03, "HSE06+D3(BJ)": 2.79}, {"member": "Zn", "r²SCAN+rVV10": 0.25, "PBEsol": 0.29, "rev-vdW-DF2": 0.14, "HSE06+D3(BJ)": 0.2}], "agreement": {"margin": 0.04, "all methods": {"on_each_member's_sign": {"agree": 24, "disagree": 0}, "on_each_pair's_order": {"agree": 222, "disagree": 30, "too_close_to_tell": 24}}, "PBEsol against r²SCAN+rVV10": {"on_each_member's_sign": {"agree": 24, "disagree": 0}, "on_each_pair's_order": {"agree": 234, "disagree": 18, "too_close_to_tell": 24}, "mean_difference": 0.228, "mean_absolute_difference_as_percent_of_the_mean_size": 18.6, "mean_absolute_difference_in_changes_between_members_as_percent_of_their_mean_size": 30.3}, "rev-vdW-DF2 against r²SCAN+rVV10": {"on_each_member's_sign": {"agree": 24, "disagree": 0}, "on_each_pair's_order": {"agree": 234, "disagree": 17, "too_close_to_tell": 25}, "mean_difference": 0.133, "mean_absolute_difference_as_percent_of_the_mean_size": 13.1, "mean_absolute_difference_in_changes_between_members_as_percent_of_their_mean_size": 26.3}, "HSE06+D3(BJ) against r²SCAN+rVV10": {"on_each_member's_sign": {"agree": 23, "disagree": 0}, "on_each_pair's_order": {"agree": 224, "disagree": 2, "too_close_to_tell": 27}, "mean_difference": -0.0887, "mean_absolute_difference_as_percent_of_the_mean_size": 8.8, "mean_absolute_difference_in_changes_between_members_as_percent_of_their_mean_size": 16.3}}}, {"quantity": "energy per atom over the bulk metal, in eV", "methods_and_checks": ["Slab DFT in our DFT code, on the lowest flat and heaped clusters that a search with learned potentials and DFT found. Each semilocal method relaxed those, and any hybrid's or VASP's values are single points. A positive binding is a gain. One that breaks or much stretches a bond of the slab counts as reacted, and is used only where no other was found, or where most clusters react. A cluster is heaped if an atom sits on top of others, or stands over 1.2 Å above one and clearly further from the slab, so an upright one counts. Any other is called flat, and can be tilted, puckered or even three-dimensional. Either may be a saddle. This method missed our own marks against measurements. In r²SCAN+rVV10, dimers' binding on metals had a median error of 47% (0.09 eV; always guessing the measured median gives 34%), too strong in 6 of 14, with the right sign in 10 of 11 changes over 0.1 eV. Lone atoms' binding, nearly all on metals, had a median error of 26% (0.53 eV; always guessing the measured median gives 15%), too strong in 21 of 26, with the right sign in 48 of 62 changes over 0.1 eV. Whether the flat cluster of six is the lower gave the observed wetting in 50 of 59 pairs, and wrongly said 'wets' in 9 and 'does not wet' in 0, while guessing that metals alone are wetted gets 50. No nitride, silica or passivated face was among these. The search can miss a form's lowest cluster, and the slab, its mesh or a sheet's cell can be too small. A search of twice the effort from another seed, on 25 random pairs whose surface mostly stays intact, ended over 0.1 eV lower for 8 of 129 structures and as much higher for 1 (by at most 1.2 eV, or 11% of that one's binding against free atoms). It found 6 forms that the first hadn't, and missed 3. With a denser mesh (and a metal one layer thicker) or a wider sheet, the binding per atom of 12 clusters of four against free atoms moved by at most 0.09 eV (2%). Heaped less flat moved by at most 0.11 eV (10% of its mean size), but for one case whose new search missed the lowest heap, by 2.0 eV."], "members": [{"member": "Ag", "r²SCAN+rVV10": 1.19, "PBEsol": 1.21, "rev-vdW-DF2": 1.06}, {"member": "Al", "note": "Its own record lists doubts.", "r²SCAN+rVV10": 0.87, "PBEsol": 0.92, "rev-vdW-DF2": 0.76}, {"member": "Au", "note": "Its flat form's atoms differ in height by 0.9 Å, so that form isn't a level layer.", "r²SCAN+rVV10": 1.15, "PBEsol": 1.16, "rev-vdW-DF2": 1.03}, {"member": "Co", "note": "Its own record lists doubts.", "r²SCAN+rVV10": 1.83, "PBEsol": 2.06, "rev-vdW-DF2": 1.91}, {"member": "Cu", "r²SCAN+rVV10": 1.42, "PBEsol": 1.43, "rev-vdW-DF2": 1.27}, {"member": "Fe", "note": "Its own record lists doubts.", "r²SCAN+rVV10": 1.87, "PBEsol": 2.02, "rev-vdW-DF2": 1.88}, {"member": "Ir", "note": "In rev-vdW-DF2 its lone adatom is another, from a wider search. Its own record lists doubts.", "r²SCAN+rVV10": 2.66, "PBEsol": 2.71, "rev-vdW-DF2": 2.59}, {"member": "Mg", "note": "Its flat form's atoms differ in height by 0.9 Å, so that form isn't a level layer. Its own record lists doubts.", "r²SCAN+rVV10": 0.56, "PBEsol": 0.6, "rev-vdW-DF2": 0.44}, {"member": "Mo", "note": "Its own record lists doubts.", "r²SCAN+rVV10": 2.58, "PBEsol": 2.6, "rev-vdW-DF2": 2.51}, {"member": "Nb", "note": "Its own record lists doubts.", "r²SCAN+rVV10": 2.04, "PBEsol": 2.14, "rev-vdW-DF2": 2.08}, {"member": "Ni", "note": "Its own record lists doubts.", "r²SCAN+rVV10": 1.66, "PBEsol": 1.72, "rev-vdW-DF2": 1.58}, {"member": "Pd", "note": "Its own record lists doubts.", "r²SCAN+rVV10": 1.43, "PBEsol": 1.49, "rev-vdW-DF2": 1.38}, {"member": "Pt", "note": "Its own record lists doubts.", "r²SCAN+rVV10": 1.69, "PBEsol": 1.71, "rev-vdW-DF2": 1.62}, {"member": "Re", "note": "A reacted structure lies 0.4 eV lower in r²SCAN+rVV10. Its own record lists doubts.", "r²SCAN+rVV10": 3.17, "PBEsol": 3.23, "rev-vdW-DF2": 3.07}, {"member": "Rh", "note": "Its own record lists doubts.", "r²SCAN+rVV10": 2.06, "PBEsol": 2.19, "rev-vdW-DF2": 2.07}, {"member": "Ru", "note": "Its own record lists doubts.", "r²SCAN+rVV10": 2.66, "PBEsol": 2.9, "rev-vdW-DF2": 2.73}, {"member": "Ta", "note": "Its own record lists doubts.", "r²SCAN+rVV10": 2.54, "PBEsol": 2.55, "rev-vdW-DF2": 2.46}, {"member": "Ti", "note": "In PBEsol its lone adatom is another, from a wider search. Its own record lists doubts.", "r²SCAN+rVV10": 1.26, "PBEsol": 1.37, "rev-vdW-DF2": 1.3}, {"member": "W", "note": "Its own record lists doubts.", "r²SCAN+rVV10": 3.24, "PBEsol": 3.23, "rev-vdW-DF2": 3.07}, {"member": "Zn", "r²SCAN+rVV10": 0.9, "PBEsol": 0.92, "rev-vdW-DF2": 0.71}], "agreement": {"margin": 0.04, "all methods": {"on_each_member's_sign": {"agree": 20, "disagree": 0}, "on_each_pair's_order": {"agree": 180, "disagree": 0, "too_close_to_tell": 10}}, "PBEsol against r²SCAN+rVV10": {"on_each_member's_sign": {"agree": 20, "disagree": 0}, "on_each_pair's_order": {"agree": 181, "disagree": 0, "too_close_to_tell": 9}, "mean_difference": 0.069, "mean_absolute_difference_as_percent_of_the_mean_size": 3.8, "mean_absolute_difference_in_changes_between_members_as_percent_of_their_mean_size": 8.4}, "rev-vdW-DF2 against r²SCAN+rVV10": {"on_each_member's_sign": {"agree": 20, "disagree": 0}, "on_each_pair's_order": {"agree": 180, "disagree": 0, "too_close_to_tell": 10}, "mean_difference": -0.063, "mean_absolute_difference_as_percent_of_the_mean_size": 4.8, "mean_absolute_difference_in_changes_between_members_as_percent_of_their_mean_size": 10.2}}}]}